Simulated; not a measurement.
{"formula": "Lu2Ti4O11", "space_group": "C2/c", "property": "elastic stiffness", "method": {"name": "r²SCAN, from the stresses under strains of about 1% with the atoms relaxed, at 0 K", "program": "dft", "known_error": "In our tests of r²SCAN on semiconductors and insulators without moments, the bulk modulus was typically 6% from the measured one (167 crystals), and the shear modulus 4%, mostly too high (57)."}, "notes": ["The constants are the independent ones, in Voigt's notation, with x along a and y in the plane of a and b.", "The first three moduli are a polycrystal's, as Hill's means of Reuss's and Voigt's bounds, and they give the sound speeds and the Debye temperature. The hydrostatic bulk modulus is a single crystal's, in the limit of zero pressure. The minimum conductivity is Cahill's estimate of what vibrations alone would carry in the same solid fully disordered, at high temperature, and isn't the crystal's.", "An elastically stable crystal can still have unstable vibrations.", "The remaining notes are on the crystal's structure and ground state.", "In a wide-gap oxide of Ti, V, Nb, Ta, Mo or W, the gap in r²SCAN is typically 0 to 15% below the measured edge of absorption, by our tests."], "structure": {"cell": {"a": 13.235, "b": 4.991, "c": 12.79, "beta": 111.08}, "sites": [["Lu", "8f", 0.1883, -0.0021, 0.1156], ["Ti", "8f", 0.0319, 0.4815, 0.4031], ["Ti", "8f", 0.1118, 0.0161, 0.8236], ["O", "4e", 0, 0.6819, 0.25], ["O", "8f", 0.0427, 0.1607, 0.1681], ["O", "8f", 0.0763, 0.3504, 0.5551], ["O", "8f", 0.1275, 0.2024, 0.9545], ["O", "8f", 0.1641, 0.3103, 0.39], ["O", "8f", 0.2202, 0.1539, 0.7885]], "relaxed_in": "r²SCAN", "starting_structure": "a guess, made by putting other elements into another crystal's structure, and relaxing or resizing it with learned potentials"}, "values": {"bulk_modulus_GPa": 169, "shear_modulus_GPa": 69.9, "young_modulus_GPa": 184, "poisson_ratio": 0.32, "elastically_stable": true, "elastic_constants_GPa": {"C11": 224, "C12": 140, "C13": 120, "C22": 310, "C23": 121, "C33": 245, "C44": 72.3, "C55": 65.6, "C66": 84.0, "C15": -2.9, "C25": -2.8, "C35": -1.1, "C46": -3.8}, "density_g_per_cm3": 6.04, "hydrostatic_bulk_modulus_GPa": 167, "bulk_modulus_bounds_GPa": [167, 171], "shear_modulus_bounds_GPa": [68.8, 70.9], "universal_anisotropy_index": 0.17, "bulk_over_shear_modulus": 2.42, "young_moduli_along_x_y_z_GPa": [139, 211, 171], "linear_compressibilities_along_x_y_z_per_TPa": [2.5, 1.22, 2.25], "longitudinal_sound_speed_km_per_s": 6.59, "transverse_sound_speed_km_per_s": 3.4, "mean_sound_speed_km_per_s": 3.81, "debye_temperature_K": 501, "minimum_lattice_thermal_conductivity_W_per_m_K": 1.5}, "ground_state": {"method": "r²SCAN", "program": "dft", "energy_above_hull_meV_per_atom": 5, "magnetic_order": "none"}, "run_times": {"this_property": ["r²SCAN relaxation in a fixed cell for the elastic constants, 9 runs (34 atoms, 48 k-points): from 25 s (4 steps) to 63 s (8 steps) on 16 vCPUs (AMD EPYC), summing to 6.3 min."]}}